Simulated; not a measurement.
{"material": "P6₃/mmc Ru(0001) on P-6m2 InSe(0001)", "family": "metals on semiconductors and insulators", "design": {"substrate": "InSe P-6m2", "film": "Ru", "fit": 1}, "method": "One abrupt interface between two stoichiometric slabs in vacuum, at 0 K, with the film strained to the substrate. Indices are on the axes of each space group's standard setting. Each crystal was relaxed beforehand in r²SCAN+rVV10 in VASP. The learned potential PET-MAD ranked its faces and endings, and with D3 chose the arrangement, and but for magnetic metals and some other magnets set the film's thinning and inner displacements and each slab's far face, which DFT holds as they are. r²SCAN+rVV10 in our DFT code (PAW, 480 eV, dipole correction) relaxed up to 6 Å on each side of the interface, and the same atoms of each slab alone, for up to three pairs of endings. The values are those of the pair with the highest work of separation less the cost of its two cuts, which is the potential's less what the bare slabs gain in DFT. Band edges are those of the unstrained bulk crystals in HSE06, plus any spin–orbit shift from r²SCAN in VASP, lined up by the atoms' potentials in each slab's middle, and followed to the interface along any field there.", "check_against_measurements": {"summary": "The barriers were compared with published measurements on 249 pairs, whatever face was measured and with a pair's two barriers related by its measured gap, and were 0.45 eV off for electrons and 0.53 for holes (root mean square), with the largest misses on wide gaps. Their differences between two substrates under one metal beat predicting none, though for electrons only narrowly without the gaps of over 5 eV, but those between two metals on one substrate didn't: they were 0.44 eV off against 0.38, though 70% of those measured at 0.2 eV or more had the right sign. The works were compared with those of 62 pairs, mostly from liquid drops on ceramics or glass and then raised by 28% (the median by which the solid metals' calculated surface energies exceed their liquids' measured surface tensions), and were 0.76 J/m² too high on average, most of all on nitrides, SiC and diamond, and their differences were worse than predicting none (1.04 against 0.54 J/m²). The dipole is unchecked. Where two metals' barriers were calculated to differ by 0.65 eV or more, the measured difference was typically a third of that, so a ranking of metals is the calculation's, and may not hold in real contacts. The 25 electron barriers that were calculated at 0.6 eV or less, with 1.5 eV or more for holes, were 0.5 eV too low on average. About a fifth of the library was added after this comparison: most of its magnets, ordered alloys and semimetals, every crystal of over 24 atoms, and those with Pr, Nd or a noble gas. Eleven electron barriers with those metals, seven of them Cr's, were then 0.77 eV off, or 0.43 without Cr on BN, which was 2.2 eV too low. Three more were stopped unfinished.", "properties": {"electron barrier": {"bar": "missed, with an error in a change of substrate of 0.63 eV, against a bar of 0.40 and 1.31 for predicting no change", "least_change_taken_as_resolved": "0.65 eV"}, "hole barrier": {"bar": "missed, with an error in a change of substrate of 0.80 eV, against a bar of 0.40 and 1.71 for predicting no change", "least_change_taken_as_resolved": "0.8 eV"}}, "failed": {"a barrier's change between two metals on one substrate": "an error of 0.44 eV, against a bar of 0.40 and 0.38 for predicting no change", "work of separation": "an error in a change of 1.04 J/m², against a bar of 0.45 and 0.54 for predicting no change"}}, "known_limit": "Against measurements of liquid metals on crystals with a gap, this method's works of separation did worse than predicting no change. They are those of ideal, clean faces, and can be many times the measured ones, above all on diamond, SiC and nitrides.", "warnings": ["Nothing tests how far the two crystals would react in time, or whether this interface could be grown. Other faces, endings or oxygen contents can give very different values."], "caution": "Some of these results are doubtful; see the notes after them.", "substrate": {"formula": "InSe", "space_group": "P-6m2", "lattice_lengths_A": [4.026, 4.026, 16.891], "face": "(0001)", "cells_in_the_ending": 1, "outer_planes_before_relaxing": "Se, In at 1.3 Å", "on_the_relaxed_bare_face": "each element's outermost atom lies at a depth of 0.0 Å for Se and 1.3 Å for In", "hse06_gap_eV": 1.1, "r2scan_rvv10_gap_without_spin_orbit_coupling_eV": 0.79, "spin_orbit_coupling_included": true, "bare_ionisation_energy_eV": 5.66, "bare_electron_affinity_eV": 4.56}, "film": {"formula": "Ru", "space_group": "P6_3/mmc", "lattice_lengths_A": [2.699, 2.699, 4.267], "face": "(0001)", "cells_in_the_ending": 1, "outer_planes_before_relaxing": "Ru, Ru at 2.1 Å", "note": "The lattice lengths are the unstrained crystal's, and the bare levels the strained film's.", "bare_work_function_eV": 5.17}, "fit": "9 cells of Ru(0001) on 4 of InSe(0001), with [1-210] along [11-20], in 56.1 Å² and 118 atoms; the film is strained by −0.6% and −0.6% in the plane and +0.4% along its normal", "values": {"electron_barrier_eV": -0.0, "hole_barrier_eV": 1.1, "work_of_separation_J_per_m2": 1.12, "shortest_distance_across_A": 2.49, "interface_dipole_eV": 0.61}, "standard_errors": {"electron_barrier_eV": 0.2, "hole_barrier_eV": 0.2, "interface_dipole_eV": 0.2}, "definitions": {"electron_barrier_eV": "The substrate's conduction edge less the Fermi level.", "hole_barrier_eV": "The Fermi level less the substrate's valence edge.", "work_of_separation_J_per_m2": "The energy to part the interface into two relaxed slabs, with the film still strained.", "shortest_distance_across_A": "The shortest distance between an atom of the substrate and one of the film.", "interface_dipole_eV": "How far joining raises the film's levels against the substrate's, from where a common vacuum level puts them.", "standard_errors": "Rough allowances for tied endings, a field in a slab, charge in r²SCAN's bands or a semimetal's gap on the k-mesh. They aren't statistical, and leave out the method's own error."}, "search": ["the learned potential PET-MAD, with D3's dispersion, relaxed 32 placings, and has a work of separation of 1.27 J/m² for this one", "InSe ends, before relaxing and in one cell of its face, in Se, In at 1.3 Å", "Ru ends, before relaxing and in one cell of its face, in Ru, Ru at 2.1 Å"], "other_endings": [], "bonding": "shortest distance across 2.49 Å (Ru–Se, the film's atom first); contacts within 1.17 times their covalent radii and 0.7 Å of both atoms' shortest: Ru–Se 12.5 per nm² at 2.49–2.62 Å", "structure": {"cell_A": [[8.052, 0.0, 0.0], [-4.026, 6.973, 0.0], [0.0, 0.0, 57.6]], "symbols": "Se In In Se Se In In Se Se In In Se Se In In Se Se In In Se Se In In Se Se In In Se Se In In Se Se In In Se Se In In Se Se In In Se Se In In Se Se In In Se Se In In Se Se In In Se Se In In Se Ru Ru Ru Ru Ru Ru Ru Ru Ru Ru Ru Ru Ru Ru Ru Ru Ru Ru Ru Ru Ru Ru Ru Ru Ru Ru Ru Ru Ru Ru Ru Ru Ru Ru Ru Ru Ru Ru Ru Ru Ru Ru Ru Ru Ru Ru Ru Ru Ru Ru Ru Ru Ru Ru", "substrate_atoms": 64, "positions_from_the_learned_potential_A": [[0.0, 0.01, 6.98], [0.0, 2.33, 8.25], [0.0, 2.32, 11.04], [0.0, 0.0, 12.31], [2.01, 1.16, 15.43], [0.0, 0.0, 16.7], [0.0, 0.0, 19.48], [2.01, 1.16, 20.75], [0.0, 0.0, 23.87], [0.0, 2.32, 25.14], [0.0, 2.32, 27.93], [0.0, 0.0, 29.2], [2.01, 1.16, 32.32], [4.02, 6.97, 33.57], [3.97, 6.88, 36.4], [2.04, 1.12, 37.56], [-2.01, 3.49, 6.98], [-2.01, 5.82, 8.25], [-2.01, 5.81, 11.04], [-2.01, 3.49, 12.31], [0.0, 4.65, 15.43], [-2.01, 3.49, 16.7], [-2.01, 3.49, 19.48], [0.0, 4.65, 20.75], [-2.01, 3.49, 23.87], [-2.01, 5.81, 25.14], [-2.01, 5.81, 27.93], [-2.01, 3.49, 29.2], [0.0, 4.65, 32.32], [6.04, 3.49, 33.56], [-1.98, 3.44, 36.36], [-0.02, 4.58, 37.85], [4.03, 0.01, 6.98], [4.03, 2.33, 8.25], [4.03, 2.32, 11.04], [4.03, -0.0, 12.31], [6.04, 1.16, 15.43], [4.03, -0.0, 16.7], [4.03, -0.0, 19.48], [6.04, 1.16, 20.75], [4.03, -0.0, 23.87], [4.03, 2.32, 25.14], [4.03, 2.32, 27.93], [4.03, -0.0, 29.2], [6.04, 1.16, 32.32], [0.01, 6.97, 33.58], [0.11, 6.88, 36.4], [6.06, 1.18, 37.85], [2.02, 3.49, 6.98], [2.02, 5.82, 8.25], [2.01, 5.81, 11.04], [2.01, 3.49, 12.31], [4.03, 4.65, 15.43], [2.01, 3.49, 16.7], [2.01, 3.49, 19.48], [4.03, 4.65, 20.75], [2.01, 3.49, 23.87], [2.01, 5.81, 25.14], [2.01, 5.81, 27.93], [2.01, 3.49, 29.2], [4.03, 4.65, 32.32], [2.01, 3.5, 33.57], [2.04, 3.54, 36.4], [4.12, 4.57, 37.85], [-0.66, 2.68, 50.62], [7.39, 1.13, 48.56], [-0.66, 2.68, 46.41], [7.39, 1.12, 44.29], [-0.65, 2.67, 42.13], [7.39, 1.12, 40.07], [0.68, 5.0, 50.62], [0.68, 3.45, 48.56], [0.68, 5.0, 46.41], [0.68, 3.45, 44.29], [0.68, 5.0, 42.13], [0.68, 3.46, 40.07], [6.05, 0.35, 50.62], [2.02, 5.78, 48.56], [6.05, 0.35, 46.41], [2.02, 5.77, 44.29], [6.05, 0.36, 42.13], [2.02, 5.77, 40.12], [2.02, 2.68, 50.62], [2.02, 1.13, 48.56], [2.02, 2.68, 46.41], [2.02, 1.12, 44.3], [2.02, 2.66, 42.12], [2.02, 1.12, 40.02], [3.37, 5.0, 50.62], [3.36, 3.45, 48.56], [3.37, 5.0, 46.41], [3.36, 3.45, 44.29], [3.37, 5.0, 42.13], [3.36, 3.46, 40.07], [0.68, 0.35, 50.62], [4.71, 5.78, 48.56], [0.68, 0.35, 46.41], [4.71, 5.78, 44.29], [0.7, 0.36, 42.12], [4.7, 5.77, 40.07], [4.71, 2.68, 50.62], [4.71, 1.13, 48.56], [4.71, 2.68, 46.41], [4.71, 1.12, 44.29], [4.7, 2.67, 42.13], [4.71, 1.12, 40.06], [-2.0, 5.0, 50.62], [6.05, 3.45, 48.56], [-2.0, 5.0, 46.41], [6.05, 3.45, 44.28], [-2.0, 5.01, 42.13], [6.05, 3.45, 40.12], [3.37, 0.35, 50.62], [-0.66, 5.78, 48.56], [3.37, 0.35, 46.41], [-0.66, 5.78, 44.29], [3.35, 0.36, 42.12], [-0.65, 5.77, 40.06]], "relaxed_positions_A": [[0.0, 0.01, 6.98], [0.0, 2.33, 8.25], [0.0, 2.32, 11.04], [0.0, 0.0, 12.31], [2.01, 1.16, 15.43], [0.0, 0.0, 16.7], [0.0, 0.0, 19.48], [2.01, 1.16, 20.75], [0.0, 0.0, 23.87], [0.0, 2.32, 25.14], [0.0, 2.32, 27.93], [0.0, 0.0, 29.2], [2.01, 1.16, 32.32], [4.02, 6.98, 33.58], [4.0, 6.89, 36.4], [2.08, 1.09, 37.59], [-2.01, 3.49, 6.98], [-2.01, 5.82, 8.25], [-2.01, 5.81, 11.04], [-2.01, 3.49, 12.31], [0.0, 4.65, 15.43], [-2.01, 3.49, 16.7], [-2.01, 3.49, 19.48], [0.0, 4.65, 20.75], [-2.01, 3.49, 23.87], [-2.01, 5.81, 25.14], [-2.01, 5.81, 27.93], [-2.01, 3.49, 29.2], [0.0, 4.65, 32.32], [6.04, 3.49, 33.58], [-1.98, 3.44, 36.38], [-0.01, 4.57, 37.88], [4.03, 0.01, 6.98], [4.03, 2.33, 8.25], [4.03, 2.32, 11.04], [4.03, 0.0, 12.31], [6.04, 1.16, 15.43], [4.03, 0.0, 16.7], [4.03, 0.0, 19.48], [6.04, 1.16, 20.75], [4.03, 0.0, 23.87], [4.03, 2.32, 25.14], [4.03, 2.32, 27.93], [4.03, 0.0, 29.2], [6.04, 1.16, 32.32], [-0.01, 6.98, 33.58], [0.16, 6.85, 36.38], [6.08, 1.18, 37.88], [2.02, 3.49, 6.98], [2.02, 5.82, 8.25], [2.01, 5.81, 11.04], [2.01, 3.49, 12.31], [4.03, 4.65, 15.43], [2.01, 3.49, 16.7], [2.01, 3.49, 19.48], [4.03, 4.65, 20.75], [2.01, 3.49, 23.87], [2.01, 5.81, 25.14], [2.01, 5.81, 27.93], [2.01, 3.49, 29.2], [4.03, 4.65, 32.32], [2.01, 3.49, 33.58], [2.05, 3.51, 36.4], [4.1, 4.58, 37.9], [-0.63, 2.66, 50.69], [7.42, 1.11, 48.64], [-0.63, 2.66, 46.48], [7.39, 1.12, 44.31], [-0.64, 2.66, 42.19], [7.4, 1.11, 40.13], [0.71, 4.98, 50.69], [0.71, 3.43, 48.64], [0.71, 4.98, 46.48], [0.68, 3.45, 44.31], [0.7, 4.99, 42.18], [0.7, 3.45, 40.13], [6.08, 0.33, 50.69], [2.05, 5.76, 48.64], [6.08, 0.33, 46.48], [2.02, 5.77, 44.31], [6.07, 0.34, 42.18], [2.04, 5.76, 40.15], [2.06, 2.66, 50.69], [2.05, 1.11, 48.64], [2.06, 2.66, 46.48], [2.03, 1.12, 44.31], [2.04, 2.66, 42.18], [2.04, 1.12, 40.08], [3.4, 4.98, 50.69], [3.4, 3.43, 48.64], [3.4, 4.98, 46.48], [3.36, 3.45, 44.32], [3.38, 4.99, 42.19], [3.37, 3.46, 40.14], [0.71, 0.33, 50.69], [4.74, 5.76, 48.64], [0.71, 0.33, 46.48], [4.71, 5.78, 44.32], [0.71, 0.34, 42.18], [4.7, 5.77, 40.14], [4.74, 2.66, 50.69], [4.74, 1.11, 48.64], [4.74, 2.66, 46.48], [4.71, 1.12, 44.32], [4.73, 2.66, 42.2], [4.73, 1.11, 40.13], [-1.97, 4.98, 50.69], [6.08, 3.43, 48.64], [-1.97, 4.98, 46.48], [6.05, 3.45, 44.32], [-1.98, 4.99, 42.2], [6.06, 3.44, 40.17], [3.4, 0.33, 50.69], [-0.63, 5.76, 48.64], [3.4, 0.33, 46.48], [-0.66, 5.77, 44.32], [3.38, 0.34, 42.17], [-0.64, 5.76, 40.13]], "largest_force_eV_per_A": 0.017}, "notes_on_the_results": {"warnings": ["The Fermi level has reached r²SCAN's own conduction band, whose carriers hold it back, so the barriers are less sure. The edges are read just behind the relaxed atoms.", "A negative barrier's size isn't reliable, since the edges were corrected after the charge had settled, and the k-mesh misses the band's extremum. It means that there is little or no barrier, and that the other is about the gap."]}, "run_times": ["structure search with the learned potential PET-MAD and D3 (118 atoms): 95 s on 16 vCPUs (Intel Xeon).", "r²SCAN+rVV10 potentials and edges of a bulk crystal in our DFT code (8 atoms): 7 s on 16 vCPUs (AMD EPYC).", "HSE06 band edges of a bulk crystal in our DFT code (8 atoms): 10 s on 16 vCPUs (AMD EPYC).", "r²SCAN+rVV10 relaxation of a slab in our DFT code, 3 runs (54 to 118 atoms): 30 to 234 s each on 16 vCPUs (AMD EPYC).", "r²SCAN+rVV10 single point of a slab in our DFT code (118 atoms): 823 s on 60 vCPUs (Intel Xeon).", "r²SCAN+rVV10 single point of a slab in our DFT code, 2 runs (54 to 64 atoms): 25 to 180 s each on 16 vCPUs (AMD EPYC, Intel Xeon)."]}